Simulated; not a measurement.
{"material": "Pnma Ca₂Si(001) on P2₁ Te₂O₅(100)", "family": "junctions of semiconductors and insulators", "design": {"substrate": "Te2O5", "film": "Ca2Si", "fit": 1}, "method": "One abrupt interface between two stoichiometric slabs in vacuum, at 0 K, with the film strained to the substrate. Indices are on the axes of each space group's standard setting. Each crystal was relaxed beforehand in r²SCAN+rVV10 in VASP. The learned potential PET-MAD ranked its faces and endings, and with D3 chose the arrangement, and but for magnetic metals and some other magnets set the film's thinning and inner displacements and each slab's far face, which DFT holds as they are. r²SCAN+rVV10 in our DFT code (PAW, 480 eV, dipole correction) relaxed up to 6 Å on each side of the interface, and the same atoms of each slab alone, for up to three pairs of endings. The values are those of the pair with the highest work of separation less the cost of its two cuts, which is the potential's less what the bare slabs gain in DFT. Band edges are those of the unstrained bulk crystals in HSE06, plus any spin–orbit shift from r²SCAN in VASP, lined up by the atoms' potentials in each slab's middle, and followed to the interface along any field there.", "check_against_measurements": {"summary": "The valence offsets were compared with published measurements on 103 pairs, whatever face was measured, and the conduction offsets on 40, many of them derived from measured gaps. They were 0.91 and 0.93 eV off (root mean square). Half of the valence offsets were within 0.38 eV, but 19 missed by over 1 eV, and the worst by 3.9 eV. Sorted afterwards, those with a face that is said to be made neutral by a partly filled plane, or with a warning of a field, did no better than predicting no change, and those with a gap of over 6 eV were about 1.2 eV off. The work and the dipole are unchecked. About a fifth of the library was added after this comparison: most of its magnets, ordered alloys and semimetals, every crystal of over 24 atoms, and those with Pr, Nd or a noble gas.", "properties": {"valence offset": {"bar": "missed, with a mean error in a change of 0.92 eV, against a bar of 0.35 and 1.76 for predicting no change", "least_change_taken_as_resolved": "0.95 eV"}, "conduction offset": {"bar": "missed, with a mean error in a change of 0.70 eV, against a bar of 0.35 and 1.42 for predicting no change", "least_change_taken_as_resolved": "0.95 eV"}}}, "warnings": ["Nothing tests how far the two crystals would react in time, or whether this interface could be grown. Other faces, endings or oxygen contents can give very different values."], "caution": "Some of these results are doubtful; see the notes after them.", "substrate": {"formula": "Te2O5", "space_group": "P2_1", "lattice_lengths_A": [5.371, 4.681, 7.903], "face": "(100)", "cells_in_the_ending": 1, "outer_planes_before_relaxing": "O, O at 1.0 Å, Te at 1.4 Å, TeO₂ at 2.0 Å", "on_the_relaxed_bare_face": "each element's outermost atom lies at a depth of 0.0 Å for O and 1.7 Å for Te", "hse06_gap_eV": 3.33, "r2scan_rvv10_gap_without_spin_orbit_coupling_eV": 2.56, "spin_orbit_coupling_included": true, "bare_ionisation_energy_eV": 9.52, "bare_electron_affinity_eV": 6.19}, "film": {"formula": "Ca2Si", "space_group": "Pnma", "lattice_lengths_A": [7.59, 4.809, 8.998], "face": "(001)", "cells_in_the_ending": 1, "outer_planes_before_relaxing": "Ca, CaSi at 0.8 Å, CaSi at 2.4 Å", "on_the_relaxed_bare_face": "each element's outermost atom lies at a depth of 0.0 Å for Ca and 0.6 Å for Si", "note": "The lattice lengths are the unstrained crystal's, and the bare levels the strained film's.", "hse06_gap_eV": 0.68, "r2scan_rvv10_gap_without_spin_orbit_coupling_eV": 0.5, "spin_orbit_coupling_included": false, "bare_ionisation_energy_eV": 2.83, "bare_electron_affinity_eV": 2.15}, "fit": "1 cell of Ca₂Si(001) on 1 of Te₂O₅(100), with [010] along [010], in 37.0 Å² and 86 atoms; the film is strained by +4.1% and −2.7% in the plane and +0.0% along its normal", "values": {"valence_offset_eV": 3.63, "conduction_offset_eV": 0.97, "work_of_separation_J_per_m2": 4.94, "shortest_distance_across_A": 1.66, "interface_dipole_eV": -3.07, "alignment": "a broken gap (type III), with the lower conduction edge in Te₂O₅ and the higher valence edge in Ca₂Si"}, "standard_errors": {"valence_offset_eV": 0.2, "conduction_offset_eV": 0.2, "interface_dipole_eV": 0.2}, "definitions": {"valence_offset_eV": "The film's valence edge less the substrate's.", "conduction_offset_eV": "The film's conduction edge less the substrate's.", "work_of_separation_J_per_m2": "The energy to part the interface into two relaxed slabs, with the film still strained.", "shortest_distance_across_A": "The shortest distance between an atom of the substrate and one of the film.", "interface_dipole_eV": "How far joining raises the film's levels against the substrate's, from where a common vacuum level puts them.", "standard_errors": "Rough allowances for tied endings, a field in a slab, charge in r²SCAN's bands or a semimetal's gap on the k-mesh. They aren't statistical, and leave out the method's own error."}, "search": ["the learned potential PET-MAD, with D3's dispersion, relaxed 32 placings of 2 pairs of endings, and has a work of separation of 5.30 J/m² for this one", "Te₂O₅ ends, before relaxing and in one cell of its face, in O, O at 1.0 Å, Te at 1.4 Å, TeO₂ at 2.0 Å", "Ca₂Si ends, before relaxing and in one cell of its face, in Ca, CaSi at 0.8 Å, CaSi at 2.4 Å"], "other_endings": ["in the same DFT with Te₂O₅ ending in O, O at 0.6 Å, Te at 1.1 Å, TeO₂ at 1.7 Å, which ranks 0.84 J/m² behind: valence offset +2.71 eV, conduction offset +0.05 eV, dipole −3.99 eV and work of separation 4.11 J/m², with a bare ionisation energy of 9.52 eV for Te₂O₅ and Si–O nearest across (its joined cell's furthest atom, of O, moved 3.03 Å; less sure, for a rearranged joined cell, a rearranged bare slab and the start of a reaction or of mixing)"], "bonding": "shortest distance across 1.66 Å (Si–O, the film's atom first); contacts within 1.17 times their covalent radii and 0.7 Å of both atoms' shortest: Si–O 5.4 per nm² at 1.66–1.74 Å, Ca–O 18.9 per nm² at 2.28–2.76 Å", "structure": {"cell_A": [[4.681, 0.0, 0.0], [0.0, 7.903, 0.0], [0.0, 0.0, 56.0]], "symbols": "O O Te O Te O O O O Te O Te O O O O Te O Te O O O O Te O Te O O O O Te O Te O O O O Te O Te O O O O Te O Te O O O O Te O Te O O Ca Si Ca Ca Si Ca Ca Si Ca Ca Si Ca Ca Si Ca Ca Si Ca Ca Si Ca Ca Si Ca Ca Si Ca Ca Si Ca", "substrate_atoms": 56, "positions_from_the_learned_potential_A": [[2.3, 4.75, 6.57], [0.81, 2.86, 7.84], [1.85, 4.41, 8.27], [2.75, 6.08, 8.81], [4.62, 1.36, 8.87], [1.59, 0.47, 8.98], [3.03, 3.4, 9.4], [0.62, 5.0, 9.68], [3.91, 0.09, 10.4], [2.28, 7.05, 10.4], [0.46, 2.38, 10.45], [4.17, 3.95, 10.96], [3.3, 5.52, 11.42], [3.08, 2.78, 12.04], [0.76, 4.25, 12.37], [0.98, 1.48, 13.04], [1.84, 3.07, 13.48], [2.78, 4.66, 13.98], [0.01, 7.88, 14.07], [1.65, 6.99, 14.15], [3.06, 2.07, 14.62], [0.72, 3.55, 15.01], [3.99, 6.53, 15.48], [2.35, 5.64, 15.57], [0.44, 0.96, 15.65], [4.18, 2.55, 16.15], [3.33, 4.14, 16.59], [3.05, 1.41, 17.22], [0.71, 2.81, 17.6], [0.98, 0.08, 18.23], [1.84, 1.67, 18.67], [2.78, 3.25, 19.17], [0.01, 6.48, 19.25], [1.65, 5.59, 19.34], [3.06, 0.67, 19.81], [0.72, 2.15, 20.2], [3.99, 5.13, 20.67], [2.35, 4.24, 20.75], [0.44, 7.46, 20.84], [4.18, 1.14, 21.34], [3.33, 2.74, 21.78], [3.05, 7.8, 22.44], [0.62, 1.36, 22.93], [1.01, 6.46, 23.5], [1.88, 0.22, 23.87], [3.86, 3.84, 26.31], [4.6, 5.28, 24.63], [1.65, 4.2, 24.74], [3.38, 6.87, 25.15], [4.52, 1.04, 26.63], [1.72, 3.33, 27.79], [2.22, 2.91, 26.0], [0.73, 6.05, 26.32], [4.02, 7.22, 27.1], [3.13, 0.77, 29.1], [0.82, 7.27, 28.69], [1.66, 2.88, 49.43], [4.0, 4.56, 48.84], [4.0, 7.56, 48.84], [1.66, 5.46, 47.36], [1.66, 0.6, 47.19], [4.01, 2.74, 46.48], [4.01, 6.66, 45.16], [1.66, 4.5, 44.56], [1.66, 1.38, 44.23], [4.0, 3.76, 42.92], [4.0, 0.64, 42.6], [1.66, 6.36, 42.0], [1.66, 2.41, 40.66], [4.0, 4.59, 40.06], [4.0, 7.72, 39.74], [1.66, 5.33, 38.42], [1.66, 0.55, 38.1], [4.01, 2.74, 37.5], [4.0, 6.69, 36.16], [1.66, 4.5, 35.56], [1.66, 1.38, 35.24], [4.0, 3.76, 33.92], [4.0, 0.64, 33.6], [1.7, 6.34, 32.99], [1.61, 2.47, 31.78], [4.0, 4.52, 31.0], [4.06, 7.49, 30.81], [1.68, 5.22, 29.09], [1.58, 0.61, 29.58], [4.21, 2.63, 28.42]], "relaxed_positions_A": [[2.3, 4.75, 6.57], [0.81, 2.86, 7.84], [1.85, 4.41, 8.27], [2.75, 6.08, 8.81], [4.62, 1.36, 8.87], [1.59, 0.47, 8.98], [3.03, 3.4, 9.4], [0.62, 5.0, 9.68], [3.91, 0.09, 10.4], [2.28, 7.05, 10.4], [0.46, 2.38, 10.45], [4.17, 3.95, 10.96], [3.3, 5.52, 11.42], [3.08, 2.78, 12.04], [0.76, 4.25, 12.37], [0.98, 1.48, 13.04], [1.84, 3.07, 13.48], [2.78, 4.66, 13.98], [0.01, 7.88, 14.07], [1.65, 6.99, 14.15], [3.06, 2.07, 14.62], [0.72, 3.55, 15.01], [3.99, 6.53, 15.48], [2.35, 5.64, 15.57], [0.44, 0.96, 15.65], [4.18, 2.55, 16.15], [3.33, 4.14, 16.59], [3.05, 1.41, 17.22], [0.71, 2.81, 17.6], [0.98, 0.08, 18.23], [1.84, 1.67, 18.67], [2.78, 3.25, 19.17], [0.01, 6.48, 19.25], [1.65, 5.59, 19.34], [3.06, 0.67, 19.81], [0.72, 2.15, 20.2], [3.99, 5.13, 20.67], [2.35, 4.24, 20.75], [0.44, 7.46, 20.84], [4.18, 1.14, 21.34], [3.33, 2.74, 21.78], [2.99, 7.85, 22.34], [0.59, 1.32, 22.88], [1.04, 6.46, 23.42], [1.92, 0.16, 23.87], [3.86, 3.87, 26.23], [4.57, 5.35, 24.58], [1.61, 4.23, 24.72], [3.36, 6.97, 24.94], [4.6, 1.11, 26.61], [1.7, 3.5, 27.74], [2.21, 3.0, 26.01], [0.68, 6.18, 26.16], [4.04, 7.33, 27.12], [3.11, 0.73, 28.91], [0.78, 7.21, 28.59], [1.63, 2.89, 49.43], [3.97, 4.57, 48.84], [3.97, 7.57, 48.85], [1.63, 5.47, 47.36], [1.63, 0.61, 47.19], [3.97, 2.75, 46.49], [3.98, 6.67, 45.16], [1.63, 4.51, 44.56], [1.63, 1.39, 44.24], [3.97, 3.77, 42.93], [3.97, 0.65, 42.61], [1.63, 6.37, 42.0], [1.63, 2.42, 40.67], [3.97, 4.6, 40.06], [3.97, 7.73, 39.74], [1.63, 5.34, 38.43], [1.63, 0.56, 38.11], [3.97, 2.75, 37.51], [3.97, 6.7, 36.16], [1.63, 4.51, 35.56], [1.63, 1.39, 35.24], [3.97, 3.77, 33.93], [3.97, 0.65, 33.61], [1.66, 6.36, 32.96], [1.58, 2.4, 31.79], [3.97, 4.52, 31.03], [4.01, 7.54, 30.79], [1.64, 5.22, 29.28], [1.57, 0.55, 29.51], [4.24, 2.67, 28.43]], "largest_force_eV_per_A": 0.048}, "notes_on_the_results": {"warnings": ["The slab of Te₂O₅ carries a field, by which its levels are put 0.37 eV lower at the interface than in its middle. The values are less sure for that.", "In r²SCAN's narrower gaps the two crystals' bands overlap, so charge that passes between them may make the offsets too small.", "The joined cell has rearranged, moving an atom of O in Te₂O₅ by 3.0 Å, and another search could end elsewhere.", "The crystals have begun to react or mix, and the values include that. These atoms have lost at least half of their shortest bonds to their own crystal, and are bonded to the other: 2 O of Te₂O₅ (from Te to Ca) and 1 O of Te₂O₅ (from Te to Si)."]}, "run_times": ["structure search with the learned potential PET-MAD and D3 (86 atoms): 368 s on 16 vCPUs (AMD EPYC).", "r²SCAN+rVV10 potentials and edges of a bulk crystal in our DFT code, 2 runs (12 to 14 atoms): 7 to 13 s each on 16 vCPUs (AMD EPYC).", "HSE06 band edges of a bulk crystal in our DFT code, 2 runs (12 to 14 atoms): 17 to 19 s each on 16 vCPUs (AMD EPYC, Intel Xeon).", "r²SCAN+rVV10 relaxation of a slab in our DFT code, 5 runs (30 to 86 atoms): 25 to 338 s each on 16 vCPUs (AMD EPYC).", "r²SCAN+rVV10 single point of a slab in our DFT code, 5 runs (30 to 86 atoms): 19 to 147 s each on 16 vCPUs (AMD EPYC, Intel Xeon)."]}